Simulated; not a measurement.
{"series": "Thermal ALD from Rh(acac)(CO)2 and Al(CH3)3", "what_changes": "the film or its face", "about": "These values are gathered from the members' own records, and the series may have further members that aren't given here. A pair of members is compared in the methods that have both. The methods disagree on it if two put it in opposite orders, each by more than any stated margin, and it's otherwise too close to tell if one is within that margin. Signs are counted likewise. A percentage is null where the mean size is within the margin. Agreement between methods doesn't show that they're right.", "quantities": [{"quantity": "the lowest temperature at which one dose of the precursor by itself leaves a C atom a nm² in broken ligands, in K", "methods_and_checks": ["Our own mean-field simulations of thermal ALD on one face of the film, every 25 °C from 50 to 650 °C, with rate constants from plane-wave DFT: rev-vdW-DF2's structures and vibrations, and each functional's single points. Doses are 10 Pa of the precursor for 2 s and 100 Pa of each co-reactant for 10 s. optB88-vdW is close kin to rev-vdW-DF2, and RPBE has no dispersion, which can give a molecule a false barrier to landing. The model has only the film's own surface and buries free carbon only where a quantity says so, so it can miss the decomposition that ends a real window. It assumes that by-products never return, so that an uphill cycle can run, that a dose of Si or B limits itself, and that just one layer of a compound film can react in a cycle, and mixes freely. It also assumes that H and a co-reactant's own species don't crowd the precursor's, though in DFT's layers they do. Many windows rest on that, so a note gives rev-vdW-DF2's value with shared crowding where it differs. Each cycle has its own list of steps, whose choice can change a carbon-bearing precursor's growth hundreds of times, and decide whether there is any. A full layer can jam, since a step's products need their whole size in it, which can give a false lack of growth. Growth can be very sensitive to those sizes: making one residue 7% smaller cut one cycle's a hundredfold, and giving fragments that differ only in H their own sizes, in place of one, moved some onsets by over 200 K, in several functionals alike. Growth counts as the film's where it's near its composition, the precursor doesn't go on depositing with its residues, and no one foreign solid stays favoured, with over one atom a nm² of its foreign elements on the face, through all the doses (in unlimited growth, the precursor's) of the last cycle, or of most of the last ones where they swing. One usually is after some dose, so a real film may be impure. Growth doesn't count as self-limited where a longer dose of the precursor, or of a co-reactant with Al or Zn, was found to raise the deposit steeply, to several layers. All four functionals put every checked deposition from a halide, a carbonyl or RuO4 too far uphill, by about half of its enthalpy's mean size, so a lack of growth, or etching, may be false even where they agree. This model missed our pass mark against published processes (70% of each outcome right, and temperatures within 50 K, better than guessing their median and 75% in order). So did an earlier version, whose cases guided its changes. It ran at its own doses, on flat faces, and is fitted to no case, but wasn't built blind to any. Growth counted, self-limited or not, at any temperature that the paper tried, unless one foreign solid stayed favoured. The figures are rev-vdW-DF2's. Its new cases are too few for a pass. Of 6 processes that grew the metal, it grew it in 3, but all of those are just old cases with one more dose. In 6 that grew an oxide or a nitride, it grew no metal, but nothing else either. For 7 precursors, its temperatures of decomposition were a mean 219 K from the published ones (42% of the absolute temperature; +162 K with its sign), or 120 K (23%; +40 K) if their carbon can become graphite, against 85 K for guessing their median. Many of the published ones are only upper bounds, and one is disputed. On the old cases, which are no test of the changes, it grew the metal in 19 of the 24 that did (RPBE in 4, and rev-vdW-DF2 in 2 if every adsorbate crowds every other), and wrongly in 3 of the 11 that didn't. It was off by 78 K (16%; +58 K) in 18 lowest reported temperatures of growth, against 47 K for guessing, and by 267 K (50%; +255 K) in 8 of decomposition, or 126 K (24%; +37 K) with graphite, against 86 K. Temperatures outside 50 to 650 °C count as those ends, and without graphite 9 of the 15 precursors didn't decompose below 650 °C. Most of the processes that grew the metal burn the ligands of Ru, Rh or Ir, and none confirms the model's growth from a chloride, or of a silicide or an aluminide. The model also missed our pass mark on published processes for Co, Cu, Ni, Pt, W and four nitrides, with no silicide or aluminide among them. They were listed beforehand, but the model was then changed after runs on closely related cycles, and a few weren't calculated. In rev-vdW-DF2 it grew the metal in 13 of 15 that did (7 if every adsorbate crowds every other, and 4 in RPBE), though two of those were only a Cu precursor's own decomposition. The count stayed at 13 until more of nitrogen's steps were added, which made it 14, but that came after these results had been seen, so the gain is no test. It grew the metal in just 2 of 12 more that had been set aside as poorer tests. It grew a conducting nitride in 2 of 10 that did, and only from 450 °C. Of 28 that gave an oxide, another nitride or nothing, it wrongly grew the conductor in 11 (4 with that crowding), and nothing in 14. With O₂ or O₃ as the only co-reactant, all 12 processes of Co, Cu, Ni and W really gave oxides, but it gave the metal in 7. It was off by a mean 122 K (23% of the absolute temperature; +89 K with its sign) in 11 lowest reported temperatures of growth, most of all on the nitrides, against 79 K for guessing their median. In 11 temperatures of decomposition, many only bounds and none on Cu or Ni, it was off by 264 K (51%; +264 K), or 135 K (26%; +84 K) with graphite, against 66 K. Those figures count as 650 °C the 2 that didn't grow below that, and the 7 that didn't decompose (1 with graphite)."], "members": [{"member": "Rh(100)", "note": "Perhaps lower in rev-vdW-DF2, r²SCAN+rVV10, optB88-vdW and RPBE. The precursor's carbon has no sink in the model's main runs, so any that stays shuts the face, and limits the growth by assumption. A lack of deposition by the precursor alone, or a window's upper end, is therefore no sign that it's stable. In the other limit, if its carbon can also become graphite with no barrier, which may be too easy, the precursor alone first goes on depositing at 125 °C in rev-vdW-DF2. Only bare C atoms and chains become graphite, so any other fragments can jam the face, and delay that by over 100 K. Near or below the simulated amounts of C*, DFT's layers rebuild the face or react, so their saturation is unsure, and a real face may go on reacting.", "rev-vdW-DF2": 323.0, "r²SCAN+rVV10": 323.0, "optB88-vdW": 323.0, "RPBE": 323.0}, {"member": "Rh(111)", "note": "Perhaps lower in rev-vdW-DF2, r²SCAN+rVV10, optB88-vdW and RPBE. The precursor's carbon has no sink in the model's main runs, so any that stays shuts the face, and limits the growth by assumption. A lack of deposition by the precursor alone, or a window's upper end, is therefore no sign that it's stable. In the other limit, if its carbon can also become graphite with no barrier, which may be too easy, the precursor alone first goes on depositing at 150 °C in rev-vdW-DF2. Only bare C atoms and chains become graphite, so any other fragments can jam the face, and delay that by over 100 K. Near or below the simulated amounts of CHC*, DFT's layers rebuild the face or react, so their saturation is unsure, and a real face may go on reacting.", "rev-vdW-DF2": 323.0, "r²SCAN+rVV10": 323.0, "optB88-vdW": 323.0, "RPBE": 323.0}, {"member": "Rh(211)", "note": "Perhaps lower in rev-vdW-DF2, r²SCAN+rVV10, optB88-vdW and RPBE. In the model all sites are alike, and each fragment and top has the best place that was found, so on this face every site can act as the step's edge, and the terraces have no paths of their own. As the precursor lands, a ligand already lets go of much of its hold on the metal, so its binding includes that, and its first barriers aren't those of the whole molecule. Whether a search finds such a form is partly chance, and can make similar precursors' binding differ by over 2 eV. The precursor's carbon has no sink in the model's main runs, so any that stays shuts the face, and limits the growth by assumption. A lack of deposition by the precursor alone, or a window's upper end, is therefore no sign that it's stable. In the other limit, if its carbon can also become graphite with no barrier, which may be too easy, the precursor alone first goes on depositing at 125 °C in rev-vdW-DF2. Only bare C atoms and chains become graphite, so any other fragments can jam the face, and delay that by over 100 K. Near or below the simulated amounts of C*, DFT's layers rebuild the face or react, so their saturation is unsure, and a real face may go on reacting.", "rev-vdW-DF2": 323.0, "r²SCAN+rVV10": 323.0, "optB88-vdW": 323.0, "RPBE": 323.0}, {"member": "RhAl(110)", "note": "Perhaps lower in rev-vdW-DF2, r²SCAN+rVV10, optB88-vdW and RPBE. The precursor's carbon has no sink in the model's main runs, so any that stays shuts the face, and limits the growth by assumption. A lack of deposition by the precursor alone, or a window's upper end, is therefore no sign that it's stable. In the other limit, if its carbon can also become graphite with no barrier, which may be too easy, the precursor alone still stops up to 650 °C in rev-vdW-DF2. Other residues, or fragments that don't reach bare C, can still shut the face, so that is no sign of stability either. Near or below the simulated amounts of O*, DFT's layers rebuild the face or react, so their saturation is unsure, and a real face may go on reacting.", "rev-vdW-DF2": 323.0, "r²SCAN+rVV10": 323.0, "optB88-vdW": 323.0, "RPBE": 323.0}], "agreement": {"margin": 25.0, "all methods but RPBE": {"on_each_member's_sign": {"agree": 4, "disagree": 0}, "on_each_pair's_order": {"agree": 0, "disagree": 0, "too_close_to_tell": 6}}, "all methods": {"on_each_member's_sign": {"agree": 4, "disagree": 0}, "on_each_pair's_order": {"agree": 0, "disagree": 0, "too_close_to_tell": 6}}, "r²SCAN+rVV10 against rev-vdW-DF2": {"on_each_member's_sign": {"agree": 4, "disagree": 0}, "on_each_pair's_order": {"agree": 0, "disagree": 0, "too_close_to_tell": 6}, "mean_difference": 0.0, "mean_absolute_difference_as_percent_of_the_mean_size": 0.0, "mean_absolute_difference_in_changes_between_members_as_percent_of_their_mean_size": null}, "optB88-vdW against rev-vdW-DF2": {"on_each_member's_sign": {"agree": 4, "disagree": 0}, "on_each_pair's_order": {"agree": 0, "disagree": 0, "too_close_to_tell": 6}, "mean_difference": 0.0, "mean_absolute_difference_as_percent_of_the_mean_size": 0.0, "mean_absolute_difference_in_changes_between_members_as_percent_of_their_mean_size": null}, "RPBE against rev-vdW-DF2": {"on_each_member's_sign": {"agree": 4, "disagree": 0}, "on_each_pair's_order": {"agree": 0, "disagree": 0, "too_close_to_tell": 6}, "mean_difference": 0.0, "mean_absolute_difference_as_percent_of_the_mean_size": 0.0, "mean_absolute_difference_in_changes_between_members_as_percent_of_their_mean_size": null}}}, {"quantity": "the lowest temperature at which the precursor by itself goes on depositing if its carbon can also become graphite with no barrier, in K", "methods_and_checks": ["Our own mean-field simulations of thermal ALD on one face of the film, every 25 °C from 50 to 650 °C, with rate constants from plane-wave DFT: rev-vdW-DF2's structures and vibrations, and each functional's single points. Doses are 10 Pa of the precursor for 2 s and 100 Pa of each co-reactant for 10 s. optB88-vdW is close kin to rev-vdW-DF2, and RPBE has no dispersion, which can give a molecule a false barrier to landing. The model has only the film's own surface and buries free carbon only where a quantity says so, so it can miss the decomposition that ends a real window. It assumes that by-products never return, so that an uphill cycle can run, that a dose of Si or B limits itself, and that just one layer of a compound film can react in a cycle, and mixes freely. It also assumes that H and a co-reactant's own species don't crowd the precursor's, though in DFT's layers they do. Many windows rest on that, so a note gives rev-vdW-DF2's value with shared crowding where it differs. Each cycle has its own list of steps, whose choice can change a carbon-bearing precursor's growth hundreds of times, and decide whether there is any. A full layer can jam, since a step's products need their whole size in it, which can give a false lack of growth. Growth can be very sensitive to those sizes: making one residue 7% smaller cut one cycle's a hundredfold, and giving fragments that differ only in H their own sizes, in place of one, moved some onsets by over 200 K, in several functionals alike. Growth counts as the film's where it's near its composition, the precursor doesn't go on depositing with its residues, and no one foreign solid stays favoured, with over one atom a nm² of its foreign elements on the face, through all the doses (in unlimited growth, the precursor's) of the last cycle, or of most of the last ones where they swing. One usually is after some dose, so a real film may be impure. Growth doesn't count as self-limited where a longer dose of the precursor, or of a co-reactant with Al or Zn, was found to raise the deposit steeply, to several layers. All four functionals put every checked deposition from a halide, a carbonyl or RuO4 too far uphill, by about half of its enthalpy's mean size, so a lack of growth, or etching, may be false even where they agree. This model missed our pass mark against published processes (70% of each outcome right, and temperatures within 50 K, better than guessing their median and 75% in order). So did an earlier version, whose cases guided its changes. It ran at its own doses, on flat faces, and is fitted to no case, but wasn't built blind to any. Growth counted, self-limited or not, at any temperature that the paper tried, unless one foreign solid stayed favoured. The figures are rev-vdW-DF2's. Its new cases are too few for a pass. Of 6 processes that grew the metal, it grew it in 3, but all of those are just old cases with one more dose. In 6 that grew an oxide or a nitride, it grew no metal, but nothing else either. For 7 precursors, its temperatures of decomposition were a mean 219 K from the published ones (42% of the absolute temperature; +162 K with its sign), or 120 K (23%; +40 K) if their carbon can become graphite, against 85 K for guessing their median. Many of the published ones are only upper bounds, and one is disputed. On the old cases, which are no test of the changes, it grew the metal in 19 of the 24 that did (RPBE in 4, and rev-vdW-DF2 in 2 if every adsorbate crowds every other), and wrongly in 3 of the 11 that didn't. It was off by 78 K (16%; +58 K) in 18 lowest reported temperatures of growth, against 47 K for guessing, and by 267 K (50%; +255 K) in 8 of decomposition, or 126 K (24%; +37 K) with graphite, against 86 K. Temperatures outside 50 to 650 °C count as those ends, and without graphite 9 of the 15 precursors didn't decompose below 650 °C. Most of the processes that grew the metal burn the ligands of Ru, Rh or Ir, and none confirms the model's growth from a chloride, or of a silicide or an aluminide. The model also missed our pass mark on published processes for Co, Cu, Ni, Pt, W and four nitrides, with no silicide or aluminide among them. They were listed beforehand, but the model was then changed after runs on closely related cycles, and a few weren't calculated. In rev-vdW-DF2 it grew the metal in 13 of 15 that did (7 if every adsorbate crowds every other, and 4 in RPBE), though two of those were only a Cu precursor's own decomposition. The count stayed at 13 until more of nitrogen's steps were added, which made it 14, but that came after these results had been seen, so the gain is no test. It grew the metal in just 2 of 12 more that had been set aside as poorer tests. It grew a conducting nitride in 2 of 10 that did, and only from 450 °C. Of 28 that gave an oxide, another nitride or nothing, it wrongly grew the conductor in 11 (4 with that crowding), and nothing in 14. With O₂ or O₃ as the only co-reactant, all 12 processes of Co, Cu, Ni and W really gave oxides, but it gave the metal in 7. It was off by a mean 122 K (23% of the absolute temperature; +89 K with its sign) in 11 lowest reported temperatures of growth, most of all on the nitrides, against 79 K for guessing their median. In 11 temperatures of decomposition, many only bounds and none on Cu or Ni, it was off by 264 K (51%; +264 K), or 135 K (26%; +84 K) with graphite, against 66 K. Those figures count as 650 °C the 2 that didn't grow below that, and the 7 that didn't decompose (1 with graphite)."], "members": [{"member": "Rh(100)", "note": "The precursor's carbon has no sink in the model's main runs, so any that stays shuts the face, and limits the growth by assumption. A lack of deposition by the precursor alone, or a window's upper end, is therefore no sign that it's stable. In the other limit, if its carbon can also become graphite with no barrier, which may be too easy, the precursor alone first goes on depositing at 125 °C in rev-vdW-DF2. Only bare C atoms and chains become graphite, so any other fragments can jam the face, and delay that by over 100 K. Near or below the simulated amounts of C*, DFT's layers rebuild the face or react, so their saturation is unsure, and a real face may go on reacting.", "rev-vdW-DF2": 398.0, "r²SCAN+rVV10": 448.0, "optB88-vdW": 448.0, "RPBE": 398.0}, {"member": "Rh(111)", "note": "The precursor's carbon has no sink in the model's main runs, so any that stays shuts the face, and limits the growth by assumption. A lack of deposition by the precursor alone, or a window's upper end, is therefore no sign that it's stable. In the other limit, if its carbon can also become graphite with no barrier, which may be too easy, the precursor alone first goes on depositing at 150 °C in rev-vdW-DF2. Only bare C atoms and chains become graphite, so any other fragments can jam the face, and delay that by over 100 K. Near or below the simulated amounts of CHC*, DFT's layers rebuild the face or react, so their saturation is unsure, and a real face may go on reacting.", "rev-vdW-DF2": 423.0, "r²SCAN+rVV10": 448.0, "optB88-vdW": 423.0, "RPBE": 423.0}, {"member": "Rh(211)", "note": "In the model all sites are alike, and each fragment and top has the best place that was found, so on this face every site can act as the step's edge, and the terraces have no paths of their own. As the precursor lands, a ligand already lets go of much of its hold on the metal, so its binding includes that, and its first barriers aren't those of the whole molecule. Whether a search finds such a form is partly chance, and can make similar precursors' binding differ by over 2 eV. The precursor's carbon has no sink in the model's main runs, so any that stays shuts the face, and limits the growth by assumption. A lack of deposition by the precursor alone, or a window's upper end, is therefore no sign that it's stable. In the other limit, if its carbon can also become graphite with no barrier, which may be too easy, the precursor alone first goes on depositing at 125 °C in rev-vdW-DF2. Only bare C atoms and chains become graphite, so any other fragments can jam the face, and delay that by over 100 K. Near or below the simulated amounts of C*, DFT's layers rebuild the face or react, so their saturation is unsure, and a real face may go on reacting.", "rev-vdW-DF2": 398.0, "r²SCAN+rVV10": 423.0, "optB88-vdW": 423.0, "RPBE": 398.0}, {"member": "RhAl(110)", "note": "No temperature can be given in rev-vdW-DF2, r²SCAN+rVV10, optB88-vdW and RPBE. The precursor's carbon has no sink in the model's main runs, so any that stays shuts the face, and limits the growth by assumption. A lack of deposition by the precursor alone, or a window's upper end, is therefore no sign that it's stable. In the other limit, if its carbon can also become graphite with no barrier, which may be too easy, the precursor alone still stops up to 650 °C in rev-vdW-DF2. Other residues, or fragments that don't reach bare C, can still shut the face, so that is no sign of stability either. Near or below the simulated amounts of O*, DFT's layers rebuild the face or react, so their saturation is unsure, and a real face may go on reacting."}], "agreement": {"margin": 25.0, "all methods but RPBE": {"on_each_member's_sign": {"agree": 3, "disagree": 0}, "on_each_pair's_order": {"agree": 0, "disagree": 0, "too_close_to_tell": 3}}, "all methods": {"on_each_member's_sign": {"agree": 3, "disagree": 0}, "on_each_pair's_order": {"agree": 0, "disagree": 0, "too_close_to_tell": 3}}, "r²SCAN+rVV10 against rev-vdW-DF2": {"on_each_member's_sign": {"agree": 3, "disagree": 0}, "on_each_pair's_order": {"agree": 0, "disagree": 0, "too_close_to_tell": 3}, "mean_difference": 33.3, "mean_absolute_difference_as_percent_of_the_mean_size": 8.2, "mean_absolute_difference_in_changes_between_members_as_percent_of_their_mean_size": null}, "optB88-vdW against rev-vdW-DF2": {"on_each_member's_sign": {"agree": 3, "disagree": 0}, "on_each_pair's_order": {"agree": 0, "disagree": 0, "too_close_to_tell": 3}, "mean_difference": 25.0, "mean_absolute_difference_as_percent_of_the_mean_size": 6.2, "mean_absolute_difference_in_changes_between_members_as_percent_of_their_mean_size": null}, "RPBE against rev-vdW-DF2": {"on_each_member's_sign": {"agree": 3, "disagree": 0}, "on_each_pair's_order": {"agree": 0, "disagree": 0, "too_close_to_tell": 3}, "mean_difference": 0.0, "mean_absolute_difference_as_percent_of_the_mean_size": 0.0, "mean_absolute_difference_in_changes_between_members_as_percent_of_their_mean_size": null}}}, {"quantity": "the width of the film's window of self-limited growth up to 400 °C, in K (25 for each temperature in it)", "methods_and_checks": ["Our own mean-field simulations of thermal ALD on one face of the film, every 25 °C from 50 to 650 °C, with rate constants from plane-wave DFT: rev-vdW-DF2's structures and vibrations, and each functional's single points. Doses are 10 Pa of the precursor for 2 s and 100 Pa of each co-reactant for 10 s. optB88-vdW is close kin to rev-vdW-DF2, and RPBE has no dispersion, which can give a molecule a false barrier to landing. The model has only the film's own surface and buries free carbon only where a quantity says so, so it can miss the decomposition that ends a real window. It assumes that by-products never return, so that an uphill cycle can run, that a dose of Si or B limits itself, and that just one layer of a compound film can react in a cycle, and mixes freely. It also assumes that H and a co-reactant's own species don't crowd the precursor's, though in DFT's layers they do. Many windows rest on that, so a note gives rev-vdW-DF2's value with shared crowding where it differs. Each cycle has its own list of steps, whose choice can change a carbon-bearing precursor's growth hundreds of times, and decide whether there is any. A full layer can jam, since a step's products need their whole size in it, which can give a false lack of growth. Growth can be very sensitive to those sizes: making one residue 7% smaller cut one cycle's a hundredfold, and giving fragments that differ only in H their own sizes, in place of one, moved some onsets by over 200 K, in several functionals alike. Growth counts as the film's where it's near its composition, the precursor doesn't go on depositing with its residues, and no one foreign solid stays favoured, with over one atom a nm² of its foreign elements on the face, through all the doses (in unlimited growth, the precursor's) of the last cycle, or of most of the last ones where they swing. One usually is after some dose, so a real film may be impure. Growth doesn't count as self-limited where a longer dose of the precursor, or of a co-reactant with Al or Zn, was found to raise the deposit steeply, to several layers. All four functionals put every checked deposition from a halide, a carbonyl or RuO4 too far uphill, by about half of its enthalpy's mean size, so a lack of growth, or etching, may be false even where they agree. This model missed our pass mark against published processes (70% of each outcome right, and temperatures within 50 K, better than guessing their median and 75% in order). So did an earlier version, whose cases guided its changes. It ran at its own doses, on flat faces, and is fitted to no case, but wasn't built blind to any. Growth counted, self-limited or not, at any temperature that the paper tried, unless one foreign solid stayed favoured. The figures are rev-vdW-DF2's. Its new cases are too few for a pass. Of 6 processes that grew the metal, it grew it in 3, but all of those are just old cases with one more dose. In 6 that grew an oxide or a nitride, it grew no metal, but nothing else either. For 7 precursors, its temperatures of decomposition were a mean 219 K from the published ones (42% of the absolute temperature; +162 K with its sign), or 120 K (23%; +40 K) if their carbon can become graphite, against 85 K for guessing their median. Many of the published ones are only upper bounds, and one is disputed. On the old cases, which are no test of the changes, it grew the metal in 19 of the 24 that did (RPBE in 4, and rev-vdW-DF2 in 2 if every adsorbate crowds every other), and wrongly in 3 of the 11 that didn't. It was off by 78 K (16%; +58 K) in 18 lowest reported temperatures of growth, against 47 K for guessing, and by 267 K (50%; +255 K) in 8 of decomposition, or 126 K (24%; +37 K) with graphite, against 86 K. Temperatures outside 50 to 650 °C count as those ends, and without graphite 9 of the 15 precursors didn't decompose below 650 °C. Most of the processes that grew the metal burn the ligands of Ru, Rh or Ir, and none confirms the model's growth from a chloride, or of a silicide or an aluminide. The model also missed our pass mark on published processes for Co, Cu, Ni, Pt, W and four nitrides, with no silicide or aluminide among them. They were listed beforehand, but the model was then changed after runs on closely related cycles, and a few weren't calculated. In rev-vdW-DF2 it grew the metal in 13 of 15 that did (7 if every adsorbate crowds every other, and 4 in RPBE), though two of those were only a Cu precursor's own decomposition. The count stayed at 13 until more of nitrogen's steps were added, which made it 14, but that came after these results had been seen, so the gain is no test. It grew the metal in just 2 of 12 more that had been set aside as poorer tests. It grew a conducting nitride in 2 of 10 that did, and only from 450 °C. Of 28 that gave an oxide, another nitride or nothing, it wrongly grew the conductor in 11 (4 with that crowding), and nothing in 14. With O₂ or O₃ as the only co-reactant, all 12 processes of Co, Cu, Ni and W really gave oxides, but it gave the metal in 7. It was off by a mean 122 K (23% of the absolute temperature; +89 K with its sign) in 11 lowest reported temperatures of growth, most of all on the nitrides, against 79 K for guessing their median. In 11 temperatures of decomposition, many only bounds and none on Cu or Ni, it was off by 264 K (51%; +264 K), or 135 K (26%; +84 K) with graphite, against 66 K. Those figures count as 650 °C the 2 that didn't grow below that, and the 7 that didn't decompose (1 with graphite)."], "members": [{"member": "Rh(100)", "note": "The precursor's carbon has no sink in the model's main runs, so any that stays shuts the face, and limits the growth by assumption. A lack of deposition by the precursor alone, or a window's upper end, is therefore no sign that it's stable. In the other limit, if its carbon can also become graphite with no barrier, which may be too easy, the precursor alone first goes on depositing at 125 °C in rev-vdW-DF2. Only bare C atoms and chains become graphite, so any other fragments can jam the face, and delay that by over 100 K. Near or below the simulated amounts of C*, DFT's layers rebuild the face or react, so their saturation is unsure, and a real face may go on reacting.", "rev-vdW-DF2": 0.0, "r²SCAN+rVV10": 0.0, "optB88-vdW": 0.0, "RPBE": 0.0}, {"member": "Rh(111)", "note": "The precursor's carbon has no sink in the model's main runs, so any that stays shuts the face, and limits the growth by assumption. A lack of deposition by the precursor alone, or a window's upper end, is therefore no sign that it's stable. In the other limit, if its carbon can also become graphite with no barrier, which may be too easy, the precursor alone first goes on depositing at 150 °C in rev-vdW-DF2. Only bare C atoms and chains become graphite, so any other fragments can jam the face, and delay that by over 100 K. Near or below the simulated amounts of CHC*, DFT's layers rebuild the face or react, so their saturation is unsure, and a real face may go on reacting.", "rev-vdW-DF2": 0.0, "r²SCAN+rVV10": 0.0, "optB88-vdW": 0.0, "RPBE": 0.0}, {"member": "Rh(211)", "note": "In the model all sites are alike, and each fragment and top has the best place that was found, so on this face every site can act as the step's edge, and the terraces have no paths of their own. As the precursor lands, a ligand already lets go of much of its hold on the metal, so its binding includes that, and its first barriers aren't those of the whole molecule. Whether a search finds such a form is partly chance, and can make similar precursors' binding differ by over 2 eV. The precursor's carbon has no sink in the model's main runs, so any that stays shuts the face, and limits the growth by assumption. A lack of deposition by the precursor alone, or a window's upper end, is therefore no sign that it's stable. In the other limit, if its carbon can also become graphite with no barrier, which may be too easy, the precursor alone first goes on depositing at 125 °C in rev-vdW-DF2. Only bare C atoms and chains become graphite, so any other fragments can jam the face, and delay that by over 100 K. Near or below the simulated amounts of C*, DFT's layers rebuild the face or react, so their saturation is unsure, and a real face may go on reacting.", "rev-vdW-DF2": 0.0, "r²SCAN+rVV10": 0.0, "optB88-vdW": 0.0, "RPBE": 0.0}, {"member": "RhAl(110)", "note": "The precursor's carbon has no sink in the model's main runs, so any that stays shuts the face, and limits the growth by assumption. A lack of deposition by the precursor alone, or a window's upper end, is therefore no sign that it's stable. In the other limit, if its carbon can also become graphite with no barrier, which may be too easy, the precursor alone still stops up to 650 °C in rev-vdW-DF2. Other residues, or fragments that don't reach bare C, can still shut the face, so that is no sign of stability either. At 350 to 400 °C in r²SCAN+rVV10; 225 °C in optB88-vdW the cycles don't settle, but swing, and their mean is given. Such swings need the model's uniform layer, and may not be real. Near or below the simulated amounts of O*, DFT's layers rebuild the face or react, so their saturation is unsure, and a real face may go on reacting.", "rev-vdW-DF2": 0.0, "r²SCAN+rVV10": 0.0, "optB88-vdW": 0.0, "RPBE": 0.0}], "agreement": {"margin": 25.0, "all methods but RPBE": {"on_each_member's_sign": {"agree": 0, "disagree": 0, "too_close_to_tell": 4}, "on_each_pair's_order": {"agree": 0, "disagree": 0, "too_close_to_tell": 6}}, "all methods": {"on_each_member's_sign": {"agree": 0, "disagree": 0, "too_close_to_tell": 4}, "on_each_pair's_order": {"agree": 0, "disagree": 0, "too_close_to_tell": 6}}, "r²SCAN+rVV10 against rev-vdW-DF2": {"on_each_member's_sign": {"agree": 0, "disagree": 0, "too_close_to_tell": 4}, "on_each_pair's_order": {"agree": 0, "disagree": 0, "too_close_to_tell": 6}, "mean_difference": 0.0, "mean_absolute_difference_as_percent_of_the_mean_size": null, "mean_absolute_difference_in_changes_between_members_as_percent_of_their_mean_size": null}, "optB88-vdW against rev-vdW-DF2": {"on_each_member's_sign": {"agree": 0, "disagree": 0, "too_close_to_tell": 4}, "on_each_pair's_order": {"agree": 0, "disagree": 0, "too_close_to_tell": 6}, "mean_difference": 0.0, "mean_absolute_difference_as_percent_of_the_mean_size": null, "mean_absolute_difference_in_changes_between_members_as_percent_of_their_mean_size": null}, "RPBE against rev-vdW-DF2": {"on_each_member's_sign": {"agree": 0, "disagree": 0, "too_close_to_tell": 4}, "on_each_pair's_order": {"agree": 0, "disagree": 0, "too_close_to_tell": 6}, "mean_difference": 0.0, "mean_absolute_difference_as_percent_of_the_mean_size": null, "mean_absolute_difference_in_changes_between_members_as_percent_of_their_mean_size": null}}}]}